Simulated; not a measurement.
{"formula": "Ag6TeO6", "space_group": "R-3", "property": "Seebeck coefficient against doping and temperature", "of": {"carriers": "holes"}, "method": {"name": "Boltzmann equation at a constant relaxation time, on r²SCAN's bands with spin–orbit coupling", "program": "The DFT code and BoltzTraP2 26.3.1", "known_error": "In our tests on 18 doped crystals with gaps under 1 eV in r²SCAN, it missed 76 measured coefficients by 24 μV/K in the median, and nine in ten by under 100."}, "notes": ["BoltzTraP2 interpolated the bands from 277 k-points that symmetry leaves distinct, and misses further points near the edges by about 1 meV.", "The undoped values hang on the gap, and the coefficient above all on the assumption that electrons and holes have the same relaxation time. At 300 K they hold only for a perfect crystal, since a real one's defects can outnumber so few carriers.", "Each mass is that of one parabolic band with as many holes and the same conductivity or Seebeck coefficient. Those are of the holes alone, and count the undoped crystal's own among them.", "The values without an axis are for grains of all orientations side by side.", "While one sign of carrier conducts, the coefficient depends on how the relaxation time changes with energy, and not on its length. The second set of values has scattering in proportion to the density of states, which in doped crystals missed measurements by more, nearly always falling short, and sometimes had the wrong sign.", "Doping only moves the Fermi level in the static crystal's bands, which is crude at 10²¹ per cm³. Phonon drag and polarons are left out, and whether the crystal can be so doped or so heated isn't calculated.", "The remaining notes are on the crystal's structure and ground state.", "r²SCAN puts Cu's and Ag's filled d levels too high, so such a compound's gap is typically 0.8 to 1.5 eV too narrow, and can close."], "caution": "Some of these results are doubtful; see the notes after them.", "structure": {"cell": {"a": 10.262, "c": 6.113}, "sites": [["Ag", "18f", 0.0878, 0.277, 0.6272], ["Te", "3a", 0, 0, 0], ["O", "18f", 0.0869, 0.1768, 0.1897]], "relaxed_in": "r²SCAN", "starting_structure": "a guess, made by putting other elements into another crystal's structure, and relaxing or resizing it with learned potentials"}, "values": {"net_doping_per_cm3": [1e+18, 1e+19, 1e+20, 1e+21], "seebeck_coefficient_microvolt_per_K": {"300 K": [722, 526, 329, 137], "600 K": [-150, 258, 377, 183], "900 K": [-154, -117, 237, 207]}, "seebeck_coefficient_with_scattering_by_density_of_states_microvolt_per_K": {"300 K": [577, 492, 296, 114], "600 K": [-360, -387, 216, 173], "900 K": [-248, -260, -279, 148]}, "seebeck_coefficient_by_axis_microvolt_per_K": {"a": {"300 K": [726, 530, 333, 141], "600 K": [-138, 272, 380, 186], "900 K": [-144, -105, 248, 209]}, "c": {"300 K": [710, 515, 317, 124], "600 K": [-185, 212, 364, 171], "900 K": [-182, -152, 198, 198]}}, "conductivity_over_relaxation_time_1e18_per_ohm_m_s": {"300 K": [0.015, 0.15, 1.5, 14], "600 K": [0.19, 0.18, 1.2, 11], "900 K": [1.2, 1.1, 1.2, 8.8]}, "conductivity_over_relaxation_time_by_axis_1e18_per_ohm_m_s": {"a": {"300 K": [0.017, 0.17, 1.7, 16], "600 K": [0.21, 0.21, 1.4, 13], "900 K": [1.4, 1.3, 1.4, 10]}, "c": {"300 K": [0.011, 0.11, 1.1, 9.5], "600 K": [0.15, 0.13, 0.78, 6.9], "900 K": [0.96, 0.86, 0.83, 5.5]}}, "undoped_seebeck_coefficient_microvolt_per_K": {"300 K": -316, "600 K": -190, "900 K": -157}, "undoped_seebeck_coefficient_with_scattering_by_density_of_states_microvolt_per_K": {"300 K": -687, "600 K": -351, "900 K": -247}, "undoped_seebeck_coefficient_by_axis_microvolt_per_K": {"a": {"300 K": -310, "600 K": -180, "900 K": -147}, "c": {"300 K": -336, "600 K": -220, "900 K": -184}}, "undoped_conductivity_over_relaxation_time_1e18_per_ohm_m_s": {"300 K": 0.0014, "600 K": 0.21, "900 K": 1.3}, "undoped_conductivity_over_relaxation_time_by_axis_1e18_per_ohm_m_s": {"a": {"300 K": 0.0016, "600 K": 0.23, "900 K": 1.4}, "c": {"300 K": 0.0011, "600 K": 0.16, "900 K": 0.97}}, "undoped_carriers_of_each_sign_per_cm3": {"300 K": 2.3e+16, "600 K": 3.5e+18, "900 K": 2.3e+19}, "fermi_level_below_the_valence_band_top_eV": {"300 K": [-0.16, -0.1, -0.04, 0.03], "600 K": [-0.3, -0.25, -0.13, 0.0], "900 K": [-0.35, -0.34, -0.24, -0.05]}, "conductivity_mass_in_electron_masses": {"300 K": [1.9, 1.9, 1.9, 2.1], "600 K": [2.4, 2.4, 2.4, 2.6], "900 K": [3.0, 3.0, 3.0, 3.2]}, "seebeck_mass_in_electron_masses": {"300 K": [6.0, 6.0, 5.9, 5.4], "600 K": [4.6, 4.6, 4.5, 4.1], "900 K": [3.7, 3.7, 3.7, 3.5]}, "highest_power_factor_over_relaxation_time_1e10_W_per_m_K2_s": {"300 K": 27, "600 K": 36, "900 K": 38}, "doping_at_that_power_factor_per_cm3": {"300 K": 6e+20, "600 K": 9e+20, "900 K": 1e+21}, "seebeck_coefficient_at_that_power_factor_microvolt_per_K": {"300 K": 174, "600 K": 190, "900 K": 207}, "gap_of_these_bands_eV": 0.42}, "ground_state": {"method": "r²SCAN", "program": "dft", "energy_above_hull_meV_per_atom": 0, "magnetic_order": "none"}, "notes_on_the_results": {"notes": ["The undoped crystal's own electrons and holes change the coefficient by 10 μV/K or more up to 10¹⁹ per cm³ at 600 K and up to 10²⁰ at 900 K, and the second set's often at heavier doping and lower temperature too. Those values, of which some even have their sign reversed, hang on the gap, and on giving electrons and holes the same relaxation time. r²SCAN usually makes a gap too narrow. HSE06 gives these bands a gap of 1.20 eV.", "The bands have a gap of 0.42 eV, against a gap of 0.43 eV without spin–orbit coupling.", "Within 0.3 eV of their top, the valence bands have maxima at the zone-boundary point k = (0.5, 0.5, 0) (3 valleys), at a point near k = (0.67, 0.32, 0.31) (6 valleys, 0.26 eV lower) and at a point near k = (0.99, 0.01, 0.26) (2 valleys, 0.26 eV lower). Here k is in the reciprocal axes of the conventional cell. Valleys with a barrier of under 15 meV between them count as one.", "The highest power factor is sought among the dopings of 10¹⁷ to 10²¹ per cm³ that give the coefficient the carriers' own sign, and leave the Fermi level within 0.5 eV of the gap. At 900 K it is still rising at one of those limits.", "The remaining notes are on the crystal's structure and ground state.", "The crystal's relaxation moved far from the starting structure."]}, "run_times": {"this_property": ["r²SCAN+SOC single point with band energies, 4 runs (13 atoms, 5×5×5 k-mesh): from 13 s (bands at 27 k-points) to 40 s (bands at 125 k-points) on 16 vCPUs (AMD EPYC), summing to 91 s.", "BoltzTraP2, band interpolation and Boltzmann transport (13 atoms, 7 bands, 277 irreducible k-points): 6 s on 4 vCPUs (Intel Xeon).", "BoltzTraP2, band interpolation and search for valleys (13 atoms, 7 bands, 277 irreducible k-points): 3 s on 4 vCPUs (Intel Xeon).", "Together these used 25 vCPU-minutes."]}}